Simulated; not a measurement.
{"material": "R-3c Ga₂O₃(01-12) on Pnma YScO₃(110)", "family": "junctions of semiconductors and insulators", "design": {"substrate": "YScO3", "film": "Ga2O3 R-3c", "fit": 1}, "method": "One abrupt interface between two stoichiometric slabs in vacuum, at 0 K, with the film strained to the substrate. Indices are on the axes of each space group's standard setting. Each crystal was relaxed beforehand in r²SCAN+rVV10 in VASP. The learned potential PET-MAD ranked its faces and endings, and with D3 chose the arrangement, and but for magnetic metals and some other magnets set the film's thinning and inner displacements and each slab's far face, which DFT holds as they are. r²SCAN+rVV10 in our DFT code (PAW, 480 eV, dipole correction) relaxed up to 6 Å on each side of the interface, and the same atoms of each slab alone, for up to three pairs of endings. The values are those of the pair with the highest work of separation less the cost of its two cuts, which is the potential's less what the bare slabs gain in DFT. Band edges are those of the unstrained bulk crystals in HSE06, plus any spin–orbit shift from r²SCAN in VASP, lined up by the atoms' potentials in each slab's middle, and followed to the interface along any field there.", "check_against_measurements": {"summary": "The valence offsets were compared with published measurements on 103 pairs, whatever face was measured, and the conduction offsets on 40, many of them derived from measured gaps. They were 0.91 and 0.93 eV off (root mean square). Half of the valence offsets were within 0.38 eV, but 19 missed by over 1 eV, and the worst by 3.9 eV. Sorted afterwards, those with a face that is said to be made neutral by a partly filled plane, or with a warning of a field, did no better than predicting no change, and those with a gap of over 6 eV were about 1.2 eV off. The work and the dipole are unchecked. About a fifth of the library was added after this comparison: most of its magnets, ordered alloys and semimetals, every crystal of over 24 atoms, and those with Pr, Nd or a noble gas.", "properties": {"valence offset": {"bar": "missed, with a mean error in a change of 0.92 eV, against a bar of 0.35 and 1.76 for predicting no change", "least_change_taken_as_resolved": "0.95 eV"}, "conduction offset": {"bar": "missed, with a mean error in a change of 0.70 eV, against a bar of 0.35 and 1.42 for predicting no change", "least_change_taken_as_resolved": "0.95 eV"}}}, "known_limit": "Our DFT code often warns that a k-mesh, which is shifted off Γ, lacks the crystal's symmetry. For 107 bulk crystals with that warning, the HSE06 gaps were within 0.1 eV of VASP's. Its effect on the slabs is untested.", "warnings": ["Nothing tests how far the two crystals would react in time, or whether this interface could be grown. Other faces, endings or oxygen contents can give very different values."], "caution": "Some of these results are doubtful; see the notes after them.", "substrate": {"formula": "YScO3", "space_group": "Pnma", "lattice_lengths_A": [5.715, 7.888, 5.417], "face": "(110)", "cells_in_the_ending": 1, "outer_planes_before_relaxing": "Y, O₂ at 0.5 Å, O at 0.9 Å, Sc₂ at 1.5 Å (the cut goes through a plane of YO₃, and leaves it partly filled, with O₂)", "on_the_relaxed_bare_face": "each element's outermost atom lies at a depth of 0.0 Å for Y, 0.1 Å for O and 1.2 Å for Sc", "hse06_gap_eV": 6.3, "r2scan_rvv10_gap_without_spin_orbit_coupling_eV": 5.03, "spin_orbit_coupling_included": true, "bare_ionisation_energy_eV": 5.86, "bare_electron_affinity_eV": -0.44}, "film": {"formula": "Ga2O3", "space_group": "R-3c", "lattice_lengths_A": [4.985, 4.985, 13.421], "face": "(01-12)", "cells_in_the_ending": 1, "outer_planes_before_relaxing": "O₂, Ga₂ at 0.3 Å, O₂ at 1.1 Å, Ga₂ at 1.9 Å", "on_the_relaxed_bare_face": "each element's outermost atom lies at a depth of 0.0 Å for O and 0.4 Å for Ga", "note": "The lattice lengths are the unstrained crystal's, and the bare levels the strained film's.", "hse06_gap_eV": 4.63, "r2scan_rvv10_gap_without_spin_orbit_coupling_eV": 3.53, "spin_orbit_coupling_included": true, "bare_ionisation_energy_eV": 8.15, "bare_electron_affinity_eV": 3.51}, "fit": "2 cells of Ga₂O₃(01-12) on 1 of YScO₃(110), with [01-1-1] along [001], in 52.8 Å² and 180 atoms; the film is strained by +1.8% and −2.3% in the plane and +0.6% along its normal", "values": {"valence_offset_eV": -0.94, "conduction_offset_eV": -2.61, "work_of_separation_J_per_m2": 2.11, "shortest_distance_across_A": 1.86, "interface_dipole_eV": 1.34, "alignment": "staggered (type II), with the lower conduction edge in Ga₂O₃ and the higher valence edge in YScO₃"}, "standard_errors": {"work_of_separation_J_per_m2": 0.03, "valence_offset_eV": 0.22, "conduction_offset_eV": 0.22, "interface_dipole_eV": 0.64, "shortest_distance_across_A": 0.01}, "definitions": {"valence_offset_eV": "The film's valence edge less the substrate's.", "conduction_offset_eV": "The film's conduction edge less the substrate's.", "work_of_separation_J_per_m2": "The energy to part the interface into two relaxed slabs, with the film still strained.", "shortest_distance_across_A": "The shortest distance between an atom of the substrate and one of the film.", "interface_dipole_eV": "How far joining raises the film's levels against the substrate's, from where a common vacuum level puts them.", "standard_errors": "Rough allowances for tied endings, a field in a slab, charge in r²SCAN's bands or a semimetal's gap on the k-mesh. They aren't statistical, and leave out the method's own error."}, "search": ["the learned potential PET-MAD, with D3's dispersion, relaxed 32 placings of 2 pairs of endings, and has a work of separation of 2.23 J/m² for this one", "YScO₃ ends, before relaxing and in one cell of its face, in Y, O₂ at 0.5 Å, O at 0.9 Å, Sc₂ at 1.5 Å (the cut goes through a plane of YO₃, and leaves it partly filled, with O₂)", "Ga₂O₃ ends, before relaxing and in one cell of its face, in O₂, Ga₂ at 0.3 Å, O₂ at 1.1 Å, Ga₂ at 1.9 Å"], "other_endings": ["in the same DFT with YScO₃ ending in O₂, YO at 0.7 Å, Sc₂ at 1.4 Å, YO at 2.1 Å (the cut goes through a plane of YO₃, and leaves it partly filled, with O₂), which ranks 0.05 J/m² behind: valence offset −0.50 eV, conduction offset −2.17 eV, dipole +0.07 eV and work of separation 2.16 J/m², with a bare ionisation energy of 7.58 eV for YScO₃ and Ga–O nearest across (its joined cell's furthest atom, of O, moved 0.98 Å)", "another pair of endings ties with the first, in this ranking or in the potential's alone, so its values could have come first"], "bonding": "shortest distance across 1.86 Å (Ga–O, the film's atom first); contacts within 1.17 times their covalent radii and 0.7 Å of both atoms' shortest: Ga–O 5.7 per nm² at 1.86–1.88 Å, O–Sc 5.7 per nm² at 2.18–2.38 Å, O–Y 1.9 per nm² at 2.20 Å", "structure": {"cell_A": [[5.417, 0.0, 0.0], [0.0, 9.741, 0.0], [0.0, 0.0, 50.4]], "symbols": "Y O O O Sc Sc O Y O O O O Y O Sc Sc O Y O O O O Y O Sc Sc O Y O O O O Y O Sc Sc O Y O O O O Y O Sc Sc O Y O O O O Y O Sc Sc O Y O O O O Y O Sc Sc O Y O O O O Y O Sc Sc O O O Y O O Ga Ga O O Ga Ga O O O O Ga Ga O O Ga Ga O O O O Ga Ga O O Ga Ga O O O O Ga Ga O O Ga Ga O O O O Ga Ga O O Ga Ga O O O O Ga Ga O O Ga Ga O O O O Ga Ga O O Ga Ga O O O O Ga Ga O O Ga Ga O O O O Ga Ga O O Ga Ga O O O O Ga Ga O O Ga Ga O O", "substrate_atoms": 80, "positions_from_the_learned_potential_A": [[5.35, 0.51, 7.1], [0.87, 8.28, 7.19], [3.27, 0.29, 7.27], [4.7, 2.63, 7.6], [2.88, 2.09, 8.27], [0.09, 6.87, 8.3], [1.1, 0.92, 8.86], [2.49, 8.78, 8.98], [2.05, 3.75, 9.05], [4.57, 5.41, 9.38], [1.66, 6.72, 9.43], [4.66, 8.28, 9.49], [5.42, 3.35, 9.59], [3.74, 1.37, 9.92], [5.42, 0.3, 10.57], [2.77, 5.18, 10.36], [1.65, 8.97, 11.07], [0.11, 6.92, 11.36], [0.69, 2.08, 11.4], [3.75, 3.74, 11.58], [1.1, 4.94, 11.69], [3.41, 6.6, 11.88], [2.81, 1.74, 11.95], [4.37, 9.48, 12.22], [2.71, 8.38, 12.78], [0.0, 3.51, 12.78], [1.03, 7.31, 13.36], [2.61, 5.32, 13.64], [2.01, 0.43, 13.67], [4.39, 2.05, 13.89], [1.68, 3.3, 13.98], [4.71, 4.92, 14.2], [5.31, 0.02, 14.23], [3.73, 7.78, 14.51], [0.0, 6.71, 15.09], [2.71, 1.84, 15.09], [1.68, 5.63, 15.67], [0.1, 3.65, 15.95], [0.7, 8.49, 15.98], [3.73, 0.37, 16.2], [1.03, 1.62, 16.29], [3.41, 3.24, 16.51], [2.81, 8.09, 16.54], [4.39, 6.11, 16.82], [2.71, 5.03, 17.4], [0.0, 0.16, 17.4], [1.03, 3.95, 17.98], [2.61, 1.97, 18.27], [2.01, 6.82, 18.3], [4.39, 8.44, 18.51], [1.68, 9.68, 18.61], [4.71, 1.56, 18.82], [5.31, 6.41, 18.86], [3.73, 4.43, 19.14], [0.0, 3.35, 19.72], [2.71, 8.22, 19.72], [1.62, 2.19, 20.29], [0.15, 0.27, 20.61], [0.71, 5.13, 20.62], [3.8, 6.83, 20.84], [1.05, 8.02, 20.91], [3.43, 9.67, 21.02], [2.83, 4.83, 21.27], [4.35, 2.85, 21.41], [2.76, 1.69, 21.89], [0.06, 6.53, 22.14], [1.27, 0.5, 22.78], [2.78, 8.33, 22.79], [1.98, 3.37, 23.03], [4.32, 5.13, 23.13], [1.88, 6.27, 23.02], [4.86, 7.99, 23.44], [5.2, 3.15, 23.49], [4.01, 1.02, 23.45], [0.12, 9.57, 24.37], [2.68, 5.13, 24.47], [2.35, 8.81, 24.85], [0.41, 1.85, 25.14], [3.51, 3.4, 25.21], [2.54, 1.52, 24.95], [0.97, 4.62, 43.3], [3.68, 5.58, 43.3], [1.89, 6.17, 42.88], [4.6, 8.9, 42.88], [3.06, 7.8, 42.31], [0.35, 7.27, 42.31], [1.54, 8.71, 41.49], [4.25, 6.36, 41.49], [2.31, 5.56, 41.06], [5.02, 4.65, 41.06], [4.09, 7.07, 39.7], [1.38, 8.0, 39.7], [4.89, 8.76, 39.33], [2.18, 6.31, 39.33], [0.67, 5.37, 38.57], [3.37, 4.84, 38.57], [4.57, 6.31, 37.8], [1.87, 8.76, 37.8], [5.37, 8.01, 37.46], [2.66, 7.06, 37.46], [1.72, 4.63, 36.03], [4.42, 5.58, 36.03], [2.51, 6.33, 35.69], [5.21, 8.74, 35.69], [3.71, 7.8, 34.92], [1.0, 7.27, 34.92], [2.19, 8.75, 34.15], [4.9, 6.33, 34.15], [2.99, 5.58, 33.81], [0.28, 4.63, 33.81], [4.75, 7.06, 32.37], [2.04, 8.01, 32.37], [0.13, 8.76, 32.04], [2.84, 6.31, 32.04], [1.34, 5.37, 31.24], [4.06, 4.84, 31.24], [5.22, 6.32, 30.47], [2.5, 8.75, 30.5], [0.58, 8.0, 30.12], [3.32, 7.05, 30.1], [2.4, 4.69, 28.69], [5.16, 5.56, 28.67], [3.14, 6.44, 28.29], [0.36, 8.76, 28.35], [4.3, 7.83, 27.5], [1.59, 7.28, 27.49], [2.66, 8.76, 26.71], [0.12, 6.18, 26.82], [3.72, 5.67, 26.44], [1.18, 4.91, 25.96], [0.97, 9.49, 43.3], [3.68, 0.71, 43.3], [1.89, 1.3, 42.88], [4.6, 4.03, 42.88], [3.06, 2.93, 42.31], [0.35, 2.4, 42.31], [1.54, 3.84, 41.49], [4.25, 1.49, 41.49], [2.31, 0.69, 41.06], [5.02, 9.52, 41.06], [4.09, 2.2, 39.7], [1.38, 3.13, 39.7], [4.89, 3.89, 39.33], [2.18, 1.44, 39.33], [0.67, 0.5, 38.57], [3.37, 9.71, 38.57], [4.57, 1.44, 37.8], [1.87, 3.89, 37.8], [5.37, 3.14, 37.46], [2.66, 2.19, 37.46], [1.72, 9.5, 36.03], [4.42, 0.71, 36.03], [2.51, 1.46, 35.69], [5.21, 3.87, 35.69], [3.71, 2.93, 34.92], [1.0, 2.4, 34.92], [2.19, 3.88, 34.15], [4.9, 1.46, 34.15], [2.99, 0.71, 33.81], [0.28, 9.5, 33.81], [4.75, 2.19, 32.37], [2.04, 3.14, 32.37], [0.13, 3.89, 32.04], [2.84, 1.44, 32.04], [1.32, 0.49, 31.29], [4.02, 9.7, 31.28], [5.23, 1.43, 30.55], [2.55, 3.91, 30.53], [0.66, 3.12, 30.2], [3.31, 2.21, 30.17], [2.31, 9.47, 28.76], [5.05, 0.74, 28.82], [3.13, 1.38, 28.47], [0.56, 3.86, 28.5], [4.52, 3.0, 27.71], [1.75, 2.5, 27.56], [3.04, 3.94, 26.95], [0.05, 1.52, 26.95], [3.62, 0.72, 26.67], [0.79, 9.56, 26.61]], "relaxed_positions_A": [[5.35, 0.51, 7.1], [0.87, 8.28, 7.19], [3.27, 0.29, 7.27], [4.7, 2.63, 7.6], [2.88, 2.09, 8.27], [0.09, 6.87, 8.3], [1.1, 0.92, 8.86], [2.49, 8.78, 8.98], [2.05, 3.75, 9.05], [4.57, 5.41, 9.38], [1.66, 6.72, 9.43], [4.66, 8.28, 9.49], [5.42, 3.35, 9.59], [3.74, 1.37, 9.92], [5.42, 0.3, 10.57], [2.77, 5.18, 10.36], [1.65, 8.97, 11.07], [0.11, 6.92, 11.36], [0.69, 2.08, 11.4], [3.75, 3.74, 11.58], [1.1, 4.94, 11.69], [3.41, 6.6, 11.88], [2.81, 1.74, 11.95], [4.37, 9.48, 12.22], [2.71, 8.38, 12.78], [0.0, 3.51, 12.78], [1.03, 7.31, 13.36], [2.61, 5.32, 13.64], [2.01, 0.43, 13.67], [4.39, 2.05, 13.89], [1.68, 3.3, 13.98], [4.71, 4.92, 14.2], [5.31, 0.02, 14.23], [3.73, 7.78, 14.51], [0.0, 6.71, 15.09], [2.71, 1.84, 15.09], [1.68, 5.63, 15.67], [0.1, 3.65, 15.95], [0.7, 8.49, 15.98], [3.73, 0.37, 16.2], [1.03, 1.62, 16.29], [3.41, 3.24, 16.51], [2.81, 8.09, 16.54], [4.39, 6.11, 16.82], [2.71, 5.03, 17.4], [0.0, 0.16, 17.4], [1.03, 3.95, 17.98], [2.61, 1.97, 18.27], [2.01, 6.82, 18.3], [4.39, 8.44, 18.51], [1.68, 9.68, 18.61], [4.71, 1.56, 18.82], [5.31, 6.41, 18.86], [3.73, 4.43, 19.14], [0.0, 3.35, 19.72], [2.71, 8.22, 19.72], [1.61, 2.19, 20.3], [0.15, 0.26, 20.59], [0.71, 5.12, 20.64], [3.8, 6.83, 20.87], [1.06, 8.02, 20.93], [3.44, 9.66, 21.02], [2.84, 4.82, 21.25], [4.35, 2.85, 21.42], [2.77, 1.68, 21.88], [0.07, 6.52, 22.15], [1.28, 0.51, 22.79], [2.77, 8.32, 22.78], [1.99, 3.37, 23.07], [4.32, 5.11, 23.15], [1.89, 6.26, 23.03], [4.86, 7.98, 23.45], [5.21, 3.13, 23.49], [4.02, 1.01, 23.45], [0.12, 9.56, 24.36], [2.69, 5.1, 24.44], [2.35, 8.81, 24.86], [0.42, 1.84, 25.15], [3.52, 3.39, 25.23], [2.54, 1.51, 24.94], [0.98, 4.62, 43.31], [3.69, 5.59, 43.31], [1.9, 6.18, 42.9], [4.61, 8.91, 42.89], [3.06, 7.81, 42.32], [0.36, 7.27, 42.32], [1.55, 8.72, 41.5], [4.26, 6.37, 41.5], [2.32, 5.56, 41.07], [5.03, 4.65, 41.07], [4.1, 7.08, 39.71], [1.39, 8.01, 39.71], [4.89, 8.77, 39.34], [2.19, 6.32, 39.34], [0.68, 5.37, 38.58], [3.38, 4.84, 38.58], [4.58, 6.32, 37.81], [1.87, 8.77, 37.81], [5.38, 8.02, 37.47], [2.67, 7.07, 37.47], [1.73, 4.63, 36.04], [4.43, 5.58, 36.04], [2.52, 6.33, 35.7], [5.22, 8.75, 35.7], [3.71, 7.81, 34.93], [1.01, 7.28, 34.93], [2.2, 8.75, 34.16], [4.91, 6.33, 34.16], [3.0, 5.58, 33.82], [0.29, 4.63, 33.82], [4.76, 7.07, 32.39], [2.05, 8.02, 32.39], [0.14, 8.77, 32.05], [2.85, 6.31, 32.05], [1.34, 5.38, 31.27], [4.06, 4.85, 31.27], [5.23, 6.32, 30.48], [2.52, 8.75, 30.51], [0.59, 8.01, 30.15], [3.33, 7.05, 30.13], [2.41, 4.69, 28.72], [5.17, 5.55, 28.7], [3.15, 6.44, 28.3], [0.37, 8.77, 28.37], [4.29, 7.84, 27.54], [1.6, 7.28, 27.51], [2.67, 8.76, 26.72], [0.15, 6.16, 26.85], [3.75, 5.67, 26.46], [1.22, 4.88, 26.04], [0.98, 9.49, 43.31], [3.69, 0.72, 43.31], [1.9, 1.31, 42.9], [4.61, 4.04, 42.89], [3.06, 2.94, 42.32], [0.36, 2.4, 42.32], [1.55, 3.85, 41.5], [4.26, 1.5, 41.5], [2.32, 0.69, 41.07], [5.03, 9.52, 41.07], [4.1, 2.2, 39.71], [1.39, 3.14, 39.71], [4.89, 3.9, 39.34], [2.19, 1.45, 39.34], [0.68, 0.5, 38.58], [3.38, 9.71, 38.58], [4.58, 1.45, 37.81], [1.87, 3.9, 37.81], [5.38, 3.15, 37.47], [2.67, 2.2, 37.47], [1.73, 9.5, 36.04], [4.43, 0.71, 36.04], [2.52, 1.46, 35.7], [5.22, 3.88, 35.7], [3.71, 2.94, 34.93], [1.01, 2.41, 34.93], [2.2, 3.88, 34.16], [4.91, 1.46, 34.16], [3.0, 0.71, 33.82], [0.29, 9.5, 33.82], [4.76, 2.19, 32.39], [2.05, 3.15, 32.39], [0.14, 3.9, 32.05], [2.85, 1.44, 32.05], [1.33, 0.49, 31.31], [4.02, 9.7, 31.3], [5.24, 1.43, 30.56], [2.56, 3.92, 30.53], [0.66, 3.13, 30.22], [3.31, 2.21, 30.19], [2.31, 9.48, 28.79], [5.05, 0.74, 28.84], [3.14, 1.39, 28.47], [0.57, 3.85, 28.51], [4.5, 3.0, 27.73], [1.74, 2.49, 27.6], [3.03, 3.95, 26.95], [0.05, 1.52, 26.95], [3.62, 0.72, 26.68], [0.8, 9.56, 26.64]], "largest_force_eV_per_A": 0.036}, "notes_on_the_results": {"warnings": ["YScO₃'s bare levels, and so the dipole, are those of its partly filled plane, and may be far from a real surface's. So may the line-up, where the crystals hardly bond."]}, "run_times": ["structure search with the learned potential PET-MAD and D3 (180 atoms): 919 s on 16 vCPUs (AMD EPYC).", "r²SCAN+rVV10 potentials and edges of a bulk crystal in our DFT code, 2 runs (10 to 20 atoms): 5 to 13 s each on 16 vCPUs (AMD EPYC).", "HSE06 band edges of a bulk crystal in our DFT code (20 atoms): 14 s on 60 vCPUs (AMD EPYC).", "HSE06 band edges of a bulk crystal in our DFT code (10 atoms): 7 s on 16 vCPUs (AMD EPYC).", "r²SCAN+rVV10 relaxation of a slab in our DFT code, 5 runs (80 to 180 atoms): 78 to 880 s each on 16 vCPUs (AMD EPYC).", "r²SCAN+rVV10 single point of a slab in our DFT code, 5 runs (80 to 180 atoms): 27 to 160 s each on 16 vCPUs (AMD EPYC)."]}